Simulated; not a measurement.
{"formula": "Y(CO3)F", "space_group": "P-62m", "property": "Raman spectrum", "method": {"name": "harmonic modes at Γ, from force constants, Born charges and Raman tensors by perturbation theory in r²SCAN, with Placzek's formula for a powder's areas at 532 nm and 300 K, off resonance", "program": "The DFT code, with our own scripts for the modes, their symmetries and their areas", "known_error": "In our tests on 40 insulators, half of 110 measured Raman lines were met within 1.4%, and nine in ten within 7%; none of those crystals had an imaginary mode at Γ."}, "notes": ["Strongest means of largest area. Widths aren't calculated, and a narrow line may stand taller.", "A mode whose frequency is imaginary or zero has no Raman strength.", "Only a few kinds of bond are examined in naming a mode's motion, so it may also stretch others.", "A negative frequency is an imaginary one.", "Stability away from Γ wasn't calculated.", "The remaining notes are on the crystal's structure and ground state.", "The gap in r²SCAN is typically 20 to 30% too narrow, by our tests."], "caution": "Some of these results are doubtful; see the notes after them.", "structure": {"cell": {"a": 6.873, "c": 4.757}, "sites": [["Y", "3f", 0.3229, 0, 0], ["C", "3g", 0.6036, 0, 0.5], ["O", "3g", 0.4162, 0, 0.5], ["O", "6i", 0.6916, 0, 0.2641], ["F", "1a", 0, 0, 0], ["F", "2c", "1/3", "2/3", 0]], "relaxed_in": "r²SCAN", "starting_structure": "a guess, made by putting other elements into another crystal's structure, and relaxing or resizing it with learned potentials"}, "values": {"lines_allowed_by_symmetry": 22, "strongest_line_cm-1": null, "strongest_line_percent_of_area": null, "strongest_line_efficiency_1e-9_per_cm_per_sr": null, "total_efficiency_1e-9_per_cm_per_sr": null, "lines": [{"frequency_cm-1": -42, "symmetry": "E″", "area_percent_of_strongest": null, "kinetic_energy_and_motion": "O 61%, Y 39%; turns CO₃ groups"}, {"frequency_cm-1": 143, "symmetry": "E″", "area_percent_of_strongest": null, "kinetic_energy_and_motion": "Y 50%, O 47%"}, {"frequency_cm-1": 157, "symmetry": "E′", "area_percent_of_strongest": null, "kinetic_energy_and_motion": "Y 44%, O 42%"}, {"frequency_cm-1": 158, "symmetry": "A1′", "area_percent_of_strongest": null, "kinetic_energy_and_motion": "O 60%, Y 28%; shifts CO₃ groups"}, {"frequency_cm-1": 169, "symmetry": "E′", "area_percent_of_strongest": null, "kinetic_energy_and_motion": "O 51%, Y 30%"}, {"frequency_cm-1": 189, "symmetry": "E′", "area_percent_of_strongest": null, "kinetic_energy_and_motion": "Y 49%, O 32%"}, {"frequency_cm-1": 219, "symmetry": "E″", "area_percent_of_strongest": null, "kinetic_energy_and_motion": "O 76%; shifts CO₃ groups"}, {"frequency_cm-1": 240, "symmetry": "A1′", "area_percent_of_strongest": null, "kinetic_energy_and_motion": "Y 72%, O 22%"}, {"frequency_cm-1": 249, "symmetry": "E′", "area_percent_of_strongest": null, "kinetic_energy_and_motion": "O 71%, Y 19%; turns CO₃ groups"}, {"frequency_cm-1": 289, "symmetry": "E″", "area_percent_of_strongest": null, "kinetic_energy_and_motion": "O 98%; turns CO₃ groups"}, {"frequency_cm-1": 343, "symmetry": "E′", "area_percent_of_strongest": null, "kinetic_energy_and_motion": "F 94%; stretches Y–F"}, {"frequency_cm-1": 384, "symmetry": "E′", "area_percent_of_strongest": null, "kinetic_energy_and_motion": "F 75%, O 20%; stretches Y–F"}, {"frequency_cm-1": 465, "symmetry": "E′", "area_percent_of_strongest": null, "kinetic_energy_and_motion": "F 85%; stretches Y–F"}, {"frequency_cm-1": 673, "symmetry": "E′", "area_percent_of_strongest": null, "kinetic_energy_and_motion": "O 90%; bends CO₃ groups"}, {"frequency_cm-1": 691, "symmetry": "A1′", "area_percent_of_strongest": null, "kinetic_energy_and_motion": "O 89%; bends CO₃ groups"}, {"frequency_cm-1": 738, "symmetry": "E″", "area_percent_of_strongest": null, "kinetic_energy_and_motion": "O 92%; bends CO₃ groups"}, {"frequency_cm-1": 861, "symmetry": "E′", "area_percent_of_strongest": null, "kinetic_energy_and_motion": "C 77%, O 23%; bends CO₃ groups"}, {"frequency_cm-1": 1133, "symmetry": "A1′", "area_percent_of_strongest": null, "kinetic_energy_and_motion": "O 99%; stretches C–O symmetrically"}, {"frequency_cm-1": 1135, "symmetry": "E′", "area_percent_of_strongest": null, "kinetic_energy_and_motion": "O 100%; stretches C–O symmetrically"}, {"frequency_cm-1": 1441, "symmetry": "A1′", "area_percent_of_strongest": null, "kinetic_energy_and_motion": "C 71%, O 29%; stretches C–O antisymmetrically"}, {"frequency_cm-1": 1489, "symmetry": "E″", "area_percent_of_strongest": null, "kinetic_energy_and_motion": "C 75%, O 25%; stretches C–O antisymmetrically"}, {"frequency_cm-1": 1499, "symmetry": "E′", "area_percent_of_strongest": null, "kinetic_energy_and_motion": "C 71%, O 29%; stretches C–O antisymmetrically"}], "optical_modes_by_where_symmetry_allows_them": {"Raman": "5A1′ + 6E″", "infrared": "6A2″", "Raman and infrared": "11E′", "neither Raman nor infrared": "2A1″ + 4A2′"}, "mean_electronic_permittivity": 3.07}, "ground_state": {"method": "r²SCAN", "program": "dft", "energy_above_hull_meV_per_atom": 44, "magnetic_order": "none"}, "notes_on_the_results": {"notes": ["By the unsettled areas, the line of largest area above 50 cm⁻¹, at 289 cm⁻¹ and of symmetry E″, has an efficiency of 35.9 × 10⁻⁹ per cm and steradian, and 21% of the area of all the transverse lines above 50 cm⁻¹. Together, they have 174 × 10⁻⁹ per cm and steradian.", "The line at 1133 cm⁻¹ is 88% as strong as the strongest, so a small error could make them change places.", "No strongest line or area counts as a value, since the structure is unstable as calculated.", "For the three strongest lines by the unsettled areas, the sites with at least 15% of the kinetic energy are: O2 (94%) in the E″ line at 289 cm⁻¹; O2 (65%) and O1 (35%) in the A1′ line at 1133 cm⁻¹; O2 (38%) and O1 (38%) in the E″ line at 219 cm⁻¹. An element's sites are numbered in the structure's order.", "An imaginary frequency means that in r²SCAN the crystal would distort along that vibration. Moving the atoms along the vibration at 78i cm⁻¹ would lower the space group to P31m.", "Polar modes are given at their transverse frequencies, with only the Raman area that is scattered within about 15 cm⁻¹ of those. Their longitudinal and oblique waves scatter at other frequencies, up to 1631 cm⁻¹, and are left out of the lines, the total and the shares.", "An imaginary mode, A2″ at 78i cm⁻¹, isn't Raman-active, and so isn't among the lines.", "The remaining notes are on the crystal's structure and ground state.", "The crystal lies 44 meV per atom above another structure of this formula, one from our own calculations in space group P-62c."]}, "run_times": {"this_property": ["r²SCAN DFPT Γ-point phonons, permittivity and Born charges with their ground state (18 atoms, 80 k-points, further k-points of its own for the field's response): 57 s on 16 vCPUs (Intel Xeon).", "r²SCAN DFPT Raman tensors and χ⁽²⁾ with their ground state (18 atoms, 36 k-points, further k-points of its own for the field's response): 45 s on 16 vCPUs (Intel Xeon).", "Together these used 27 vCPU-minutes."]}}